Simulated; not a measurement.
{"formula": "Y6Al2CN", "space_group": "Fm-3m", "property": "plasma frequency and Fermi velocity", "method": {"name": "r²SCAN", "program": "The DFT code and BoltzTraP2 26.3.1", "known_error": "In our tests on 28 metals, its plasma frequencies missed the measured ones by 13% in the median and were mostly too high, most of all in the magnets Fe and FeSn, at 1.7 and 2.6 times the measured."}, "notes": ["BoltzTraP2 interpolated the bands from 220 irreducible k-points. The sums over the Fermi surface are at 300 K, without spin–orbit coupling. The plasma frequency is Drude's, unscreened. All electrons are taken to have one mean free path λ, which isn't calculated. Correlations that make electrons heavier are left out."], "values": {"plasma_frequency_eV": 2.4, "rms_fermi_velocity_1e5_m_per_s": 4.17, "resistivity_times_mean_free_path_1e-16_ohm_m2": 35.8}, "structure": {"cell": {"a": 9.654}, "sites": [["Y", "24e", 0.2507, 0, 0], ["Al", "8c", 0.25, 0.25, 0.25], ["C", "4a", 0, 0, 0], ["N", "4b", 0.5, 0.5, 0.5]], "relaxed_in": "r²SCAN", "starting_structure": "a guess, made by putting other elements into another crystal's structure, and relaxing or resizing it with learned potentials"}, "ground_state": {"method": "r²SCAN", "program": "dft", "energy_above_hull_meV_per_atom": 0, "magnetic_order": "none"}, "notes_on_the_results": {"notes": ["On their own k-mesh, these sums have 0.29 states per eV and atom at the Fermi level."]}, "run_times": {"this_property": ["r²SCAN single point with band energies, 2 runs (10 atoms, 6×6×6 k-mesh): 10 s (bands at 45 k-points) and 14 s (bands at 20 k-points) on 4 vCPUs (AMD EPYC).", "r²SCAN single point with band energies, 5 runs (10 atoms, 6×6×6 k-mesh): from 8 s (bands at 104 k-points) to 12 s (bands at 320 k-points) on 16 vCPUs (AMD EPYC), summing to 50 s.", "BoltzTraP2, band interpolation and Boltzmann transport, 4 runs (10 atoms, 3 bands): from 3 s (20 irreducible k-points) to 4 s (220 irreducible k-points) on 4 vCPUs (Intel Xeon), summing to 13 s.", "Together these used 16 vCPU-minutes."]}}